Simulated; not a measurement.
{"series": "Diffusion of Cl along the Σ7 (321)[-111] symmetric tilt boundary of metals", "what_changes": "the host", "about": "These values are gathered from the members' own records, and the series may have further members that aren't given here. A pair of members is compared in the methods that have both. The methods disagree on it if two put it in opposite orders, each by more than any stated margin, and it's otherwise too close to tell if one is within that margin. Signs are counted likewise. A percentage is null where the mean size is within the margin. Agreement between methods doesn't show that they're right.", "quantities": [{"quantity": "activation energy in the easiest direction, in eV", "methods_and_checks": ["r²SCAN forms and saddles in the DFT code, from a learned potential's search, with the other methods as single points on those structures, scaled to their own lattices. They're at 0 K, with one defect in a small periodic cell. Each activation energy counts from the lowest state in its own cell, so a boundary that binds the mover can have a higher one than the crystal and still carry more. H, B, C, N and O were made to travel only as interstitials. This sort missed its lab check, of activation energies in metals. Differences between guests in one metal were off by 0.41 eV, or 148% of their measured size. Differences between metals' self-diffusion were off by 0.50 eV, or 54% of their measured size. Most guests' measurements are of the triple product, which includes segregation, and were compared with the route's top over the guest in the perfect crystal. The median of three of our higher-energy boundaries stood for a polycrystal. Each was taken in its easiest direction, though a real polycrystal needs the harder ones too."], "members": [{"member": "Cu (fcc)", "r²SCAN": 0.89, "PBEsol": 0.93, "RPBE": 0.78}, {"member": "Mo (bcc)", "r²SCAN": 0.65, "PBEsol": 0.63, "RPBE": 0.58}, {"member": "Rh (fcc)", "r²SCAN": 1.73, "PBEsol": 1.9, "RPBE": 1.58}, {"member": "W (bcc)", "r²SCAN": 0.63, "PBEsol": 0.6, "RPBE": 0.56}, {"member": "Ir (fcc)", "r²SCAN": 2.29, "PBEsol": 2.47, "RPBE": 2.08}], "agreement": {"margin": 0.05, "all methods": {"on_each_member's_sign": {"agree": 5, "disagree": 0}, "on_each_pair's_order": {"agree": 9, "disagree": 0, "too_close_to_tell": 1}}, "PBEsol against r²SCAN": {"on_each_member's_sign": {"agree": 5, "disagree": 0}, "on_each_pair's_order": {"agree": 9, "disagree": 0, "too_close_to_tell": 1}, "mean_difference": 0.068, "mean_absolute_difference_as_percent_of_the_mean_size": 7.1, "mean_absolute_difference_in_changes_between_members_as_percent_of_their_mean_size": 13.9}, "RPBE against r²SCAN": {"on_each_member's_sign": {"agree": 5, "disagree": 0}, "on_each_pair's_order": {"agree": 9, "disagree": 0, "too_close_to_tell": 1}, "mean_difference": -0.122, "mean_absolute_difference_as_percent_of_the_mean_size": 9.9, "mean_absolute_difference_in_changes_between_members_as_percent_of_their_mean_size": 8.2}}}, {"quantity": "segregation energy of the lowest state, in eV (negative where it's bound)", "methods_and_checks": ["r²SCAN forms and saddles in the DFT code, from a learned potential's search, with the other methods as single points on those structures, scaled to their own lattices. They're at 0 K, with one defect in a small periodic cell. Each activation energy counts from the lowest state in its own cell, so a boundary that binds the mover can have a higher one than the crystal and still carry more. H, B, C, N and O were made to travel only as interstitials. This sort missed its lab check, of activation energies in metals. Differences between guests in one metal were off by 0.41 eV, or 148% of their measured size. Differences between metals' self-diffusion were off by 0.50 eV, or 54% of their measured size. Most guests' measurements are of the triple product, which includes segregation, and were compared with the route's top over the guest in the perfect crystal. The median of three of our higher-energy boundaries stood for a polycrystal. Each was taken in its easiest direction, though a real polycrystal needs the harder ones too."], "members": [{"member": "Cu (fcc)", "r²SCAN": -1.06, "PBEsol": -0.93, "RPBE": -0.91}, {"member": "Mo (bcc)", "r²SCAN": -2.2, "PBEsol": -1.95, "RPBE": -1.86}, {"member": "Rh (fcc)", "r²SCAN": -1.6, "PBEsol": -1.61, "RPBE": -1.45}, {"member": "W (bcc)", "r²SCAN": -2.68, "PBEsol": -2.37, "RPBE": -2.23}, {"member": "Ir (fcc)", "r²SCAN": -2.06, "PBEsol": -2.2, "RPBE": -1.97}], "agreement": {"margin": 0.05, "all methods": {"on_each_member's_sign": {"agree": 5, "disagree": 0}, "on_each_pair's_order": {"agree": 9, "disagree": 1}}, "PBEsol against r²SCAN": {"on_each_member's_sign": {"agree": 5, "disagree": 0}, "on_each_pair's_order": {"agree": 9, "disagree": 1}, "mean_difference": 0.108, "mean_absolute_difference_as_percent_of_the_mean_size": 8.8, "mean_absolute_difference_in_changes_between_members_as_percent_of_their_mean_size": 30.2}, "RPBE against r²SCAN": {"on_each_member's_sign": {"agree": 5, "disagree": 0}, "on_each_pair's_order": {"agree": 9, "disagree": 1}, "mean_difference": 0.236, "mean_absolute_difference_as_percent_of_the_mean_size": 12.3, "mean_absolute_difference_in_changes_between_members_as_percent_of_their_mean_size": 23.7}}}, {"quantity": "activation energy in the easiest direction less the perfect crystal's, in eV", "methods_and_checks": ["r²SCAN forms and saddles in the DFT code, from a learned potential's search, with the other methods as single points on those structures, scaled to their own lattices. They're at 0 K, with one defect in a small periodic cell. Each activation energy counts from the lowest state in its own cell, so a boundary that binds the mover can have a higher one than the crystal and still carry more. H, B, C, N and O were made to travel only as interstitials. This sort missed its lab check, of activation energies in metals. Differences between guests in one metal were off by 0.41 eV, or 148% of their measured size. Differences between metals' self-diffusion were off by 0.50 eV, or 54% of their measured size. Most guests' measurements are of the triple product, which includes segregation, and were compared with the route's top over the guest in the perfect crystal. The median of three of our higher-energy boundaries stood for a polycrystal. Each was taken in its easiest direction, though a real polycrystal needs the harder ones too."], "members": [{"member": "Cu (fcc)", "r²SCAN": -0.55, "PBEsol": -0.67, "RPBE": -0.46}, {"member": "Mo (bcc)", "r²SCAN": -2.42, "PBEsol": -2.54, "RPBE": -2.42}, {"member": "Rh (fcc)", "r²SCAN": -1.0, "PBEsol": -1.28, "RPBE": -1.02}, {"member": "W (bcc)", "r²SCAN": -3.34, "PBEsol": -3.42, "RPBE": -3.31}, {"member": "Ir (fcc)", "r²SCAN": -0.9, "PBEsol": -1.0, "RPBE": -0.89}], "agreement": {"margin": 0.05, "all methods": {"on_each_member's_sign": {"agree": 5, "disagree": 0}, "on_each_pair's_order": {"agree": 10, "disagree": 0}}, "PBEsol against r²SCAN": {"on_each_member's_sign": {"agree": 5, "disagree": 0}, "on_each_pair's_order": {"agree": 10, "disagree": 0}, "mean_difference": -0.14, "mean_absolute_difference_as_percent_of_the_mean_size": 8.5, "mean_absolute_difference_in_changes_between_members_as_percent_of_their_mean_size": 5.9}, "RPBE against r²SCAN": {"on_each_member's_sign": {"agree": 5, "disagree": 0}, "on_each_pair's_order": {"agree": 10, "disagree": 0}, "mean_difference": 0.022, "mean_absolute_difference_as_percent_of_the_mean_size": 1.8, "mean_absolute_difference_in_changes_between_members_as_percent_of_their_mean_size": 3.5}}}, {"quantity": "activation energy of that mover's dilute flux in the easiest direction less the perfect crystal's, in eV (with the segregation energy counted)", "methods_and_checks": ["r²SCAN forms and saddles in the DFT code, from a learned potential's search, with the other methods as single points on those structures, scaled to their own lattices. They're at 0 K, with one defect in a small periodic cell. Each activation energy counts from the lowest state in its own cell, so a boundary that binds the mover can have a higher one than the crystal and still carry more. H, B, C, N and O were made to travel only as interstitials. This sort missed its lab check, of activation energies in metals. Differences between guests in one metal were off by 0.41 eV, or 148% of their measured size. Differences between metals' self-diffusion were off by 0.50 eV, or 54% of their measured size. Most guests' measurements are of the triple product, which includes segregation, and were compared with the route's top over the guest in the perfect crystal. The median of three of our higher-energy boundaries stood for a polycrystal. Each was taken in its easiest direction, though a real polycrystal needs the harder ones too."], "members": [{"member": "Cu (fcc)", "r²SCAN": -1.61, "PBEsol": -1.6, "RPBE": -1.37}, {"member": "Mo (bcc)", "r²SCAN": -4.63, "PBEsol": -4.49, "RPBE": -4.27}, {"member": "Rh (fcc)", "r²SCAN": -2.6, "PBEsol": -2.89, "RPBE": -2.47}, {"member": "W (bcc)", "r²SCAN": -6.02, "PBEsol": -5.79, "RPBE": -5.54}, {"member": "Ir (fcc)", "r²SCAN": -2.96, "PBEsol": -3.2, "RPBE": -2.87}], "agreement": {"margin": 0.05, "all methods": {"on_each_member's_sign": {"agree": 5, "disagree": 0}, "on_each_pair's_order": {"agree": 10, "disagree": 0}}, "PBEsol against r²SCAN": {"on_each_member's_sign": {"agree": 5, "disagree": 0}, "on_each_pair's_order": {"agree": 10, "disagree": 0}, "mean_difference": -0.03, "mean_absolute_difference_as_percent_of_the_mean_size": 5.1, "mean_absolute_difference_in_changes_between_members_as_percent_of_their_mean_size": 13.1}, "RPBE against r²SCAN": {"on_each_member's_sign": {"agree": 5, "disagree": 0}, "on_each_pair's_order": {"agree": 10, "disagree": 0}, "mean_difference": 0.26, "mean_absolute_difference_as_percent_of_the_mean_size": 7.3, "mean_absolute_difference_in_changes_between_members_as_percent_of_their_mean_size": 9.3}}}]}